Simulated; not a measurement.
{"formula": "Ba2BiO4", "space_group": "P1", "property": "Seebeck coefficient against doping and temperature", "of": {"carriers": "electrons"}, "method": {"name": "Boltzmann equation at a constant relaxation time, on HSE06's bands with spin–orbit coupling, as our own script fitted them to its levels and r²SCAN's", "program": "The DFT code and BoltzTraP2 26.3.1", "known_error": "In our tests on 16 doped crystals with gaps under 1 eV in r²SCAN, it missed 66 measured coefficients by 20 μV/K in the median, and nine in ten by under 70. Our checks add no k-points between the lines that a note describes, so a value can occasionally be off by several times what they show, above all where many bands cross near an edge, as in a supercell."}, "notes": ["The undoped values hang on the gap, and the coefficient above all on the assumption that electrons and holes have the same relaxation time. At 300 K they hold only for a perfect crystal, since a real one's defects can outnumber so few carriers.", "Each mass is that of one parabolic band with as many electrons and the same conductivity or Seebeck coefficient. Those are of the electrons alone, and count the undoped crystal's own among them.", "While one sign of carrier conducts, the coefficient depends on how the relaxation time changes with energy, and not on its length. The second set of values has scattering in proportion to the density of states, which in doped crystals missed measurements by more, nearly always falling short, and sometimes had the wrong sign.", "The highest power factor is sought among the dopings of 10¹⁷ to 10²¹ per cm³ that give the coefficient the carriers' own sign, and leave the Fermi level within 0.5 eV of the gap.", "Doping only moves the Fermi level in the static crystal's bands, which is crude at 10²¹ per cm³. Phonon drag and polarons are left out, and whether the crystal can be so doped or so heated isn't calculated."], "caution": "Some of these results are doubtful; see the notes after them.", "structure": {"cell": {"a": 6.223, "b": 6.202, "c": 14.113, "alpha": 102.58, "beta": 102.72, "gamma": 90.15}, "sites": [["Ba", "1a", 0, 0, 0], ["Ba", "1a", 0.0765, 0.5949, 0.2049], ["Ba", "1a", 0.2571, 0.7192, 0.4988], ["Ba", "1a", 0.3608, 0.33, 0.7046], ["Ba", "1a", 0.4715, 0.4784, 0.9981], ["Ba", "1a", 0.6008, 0.0655, 0.2035], ["Ba", "1a", 0.7262, 0.2461, 0.4979], ["Ba", "1a", 0.8286, 0.8477, 0.7054], ["Bi", "1a", 0.1631, 0.1576, 0.3516], ["Bi", "1a", 0.413, 0.9102, 0.8515], ["Bi", "1a", 0.6667, 0.6575, 0.3515], ["Bi", "1a", 0.916, 0.408, 0.8518], ["O", "1a", 0.0535, 0.4441, 0.023], ["O", "1a", 0.0491, 0.0437, 0.1922], ["O", "1a", 0.1678, 0.1463, 0.8376], ["O", "1a", 0.1688, 0.6629, 0.84], ["O", "1a", 0.2688, 0.275, 0.5112], ["O", "1a", 0.3658, 0.8406, 0.6916], ["O", "1a", 0.3941, 0.3863, 0.3307], ["O", "1a", 0.4061, 0.9184, 0.3534], ["O", "1a", 0.4531, -0.003, 0.0111], ["O", "1a", 0.63, 0.6256, 0.1806], ["O", "1a", 0.6601, 0.1586, 0.8648], ["O", "1a", 0.6593, 0.6765, 0.8617], ["O", "1a", 0.7124, 0.6956, 0.5205], ["O", "1a", 0.7844, 0.2838, 0.683], ["O", "1a", 0.9218, 0.398, 0.3492], ["O", "1a", 0.9362, 0.9281, 0.3752]], "relaxed_in": "r²SCAN", "starting_structure": "a guess, made by putting other elements into another crystal's structure, and relaxing or resizing it with learned potentials"}, "values": {"net_doping_per_cm3": [1e+18, 1e+19, 1e+20, 1e+21], "seebeck_coefficient_microvolt_per_K": {"300 K": [-524, -328, -144, -25], "600 K": [-518, -407, -215, -50], "900 K": [-185, -366, -252, -71]}, "seebeck_coefficient_with_scattering_by_density_of_states_microvolt_per_K": {"300 K": [-489, -292, -114, -21], "600 K": [-483, -377, -190, -41], "900 K": [-141, -335, -231, -58]}, "seebeck_coefficient_by_axis_microvolt_per_K": {"best conducting": {"300 K": [-526, -329, -146, -25], "600 K": [-520, -407, -214, -49], "900 K": [-190, -367, -251, -70]}, "second": {"300 K": [-523, -326, -144, -25], "600 K": [-516, -407, -216, -50], "900 K": [-180, -366, -253, -71]}, "third": {"300 K": [null, null, null, null], "600 K": [null, null, null, null], "900 K": [null, null, null, null]}}, "conductivity_over_relaxation_time_1e18_per_ohm_m_s": {"300 K": [0.069, 0.69, 6.7, 60], "600 K": [0.078, 0.66, 6.5, 59], "900 K": [0.43, 0.78, 6.3, 57]}, "conductivity_over_relaxation_time_by_axis_1e18_per_ohm_m_s": {"best conducting": {"300 K": [0.11, 1.1, 10, 93], "600 K": [0.12, 1.0, 10, 91], "900 K": [0.66, 1.2, 9.9, 88]}, "second": {"300 K": [0.099, 0.99, 9.6, 88], "600 K": [0.11, 0.95, 9.4, 86], "900 K": [0.62, 1.1, 9.2, 84]}, "third": {"300 K": [null, null, null, null], "600 K": [null, null, null, null], "900 K": [null, null, null, null]}}, "undoped_seebeck_coefficient_microvolt_per_K": {"300 K": -307, "600 K": -174, "900 K": -137}, "undoped_seebeck_coefficient_with_scattering_by_density_of_states_microvolt_per_K": {"300 K": -294, "600 K": -130, "900 K": -93}, "undoped_seebeck_coefficient_by_axis_microvolt_per_K": {"best conducting": {"300 K": -319, "600 K": -183, "900 K": -142}, "second": {"300 K": -296, "600 K": -166, "900 K": -132}, "third": {"300 K": null, "600 K": null, "900 K": null}}, "undoped_conductivity_over_relaxation_time_1e18_per_ohm_m_s": {"300 K": 4.8e-05, "600 K": 0.037, "900 K": 0.41}, "undoped_conductivity_over_relaxation_time_by_axis_1e18_per_ohm_m_s": {"best conducting": {"300 K": 7.4e-05, "600 K": 0.057, "900 K": 0.63}, "second": {"300 K": 7e-05, "600 K": 0.054, "900 K": 0.6}, "third": {"300 K": null, "600 K": null, "900 K": null}}, "undoped_carriers_of_each_sign_per_cm3": {"300 K": 440000000000000.0, "600 K": 3.5e+17, "900 K": 4e+18}, "fermi_level_above_the_conduction_band_bottom_eV": {"300 K": [-0.1, -0.03, 0.05, 0.3], "600 K": [-0.24, -0.12, 0.01, 0.3], "900 K": [-0.29, -0.22, -0.03, 0.29]}, "conductivity_mass_in_electron_masses": {"300 K": [0.41, 0.41, 0.42, 0.47], "600 K": [0.43, 0.43, 0.43, 0.48], "900 K": [0.44, 0.44, 0.44, 0.49]}, "seebeck_mass_in_electron_masses": {"300 K": [1.3, 1.3, 1.2, 0.83], "600 K": [1.2, 1.2, 1.2, 0.84], "900 K": [1.1, 1.1, 1.1, 0.81]}, "highest_power_factor_over_relaxation_time_1e10_W_per_m_K2_s": {"300 K": 14, "600 K": 33, "900 K": 49}, "doping_at_that_power_factor_per_cm3": {"300 K": 1e+20, "600 K": 2e+20, "900 K": 3e+20}, "seebeck_coefficient_at_that_power_factor_microvolt_per_K": {"300 K": -139, "600 K": -157, "900 K": -167}, "gap_of_these_bands_eV": 0.59}, "ground_state": {"method": "r²SCAN", "program": "dft", "energy_above_hull_meV_per_atom": 0, "magnetic_order": "none"}, "notes_on_the_results": {"notes": ["The bands are r²SCAN's, corrected by a fit to HSE06's own levels at 35 k-points. Near the edges the fit misses a point that is left out of it by about 2 meV, on average.", "The bands have a gap of 0.59 eV, against a gap of 0.21 eV in r²SCAN with spin–orbit coupling. HSE06 was made self-consistent on a thin k-mesh, which can widen a narrow gap by about 0.05 eV.", "The sums count the calculated bands' states within 1.2 eV of the band edges, with BoltzTraP2's limit on the Fermi function's argument (fd._FD_XMAX) set to 60. For the second set, our script finds the mean squared velocity at each energy in bins of 0.005 meV, on up to eight randomly shifted k-meshes.", "BoltzTraP2 interpolated the bands from 656 k-points that symmetry leaves distinct, and misses further points near the edges by about 1 meV. The crystal's lattice planes lie up to 13.4 Å apart, so each k-point near a band edge was put on a line of 12 across the zone, at right angles to those planes. As a check, the sums were repeated with lines of half as many, and with a Fourier series that is smoother from one line to the next, each time with other random shifts. That changes the given tables of Seebeck coefficients and conductivities by 5% or less, with a coefficient's size taken as at least 86 μV/K and at most 500. The values along an axis are null wherever it conducts under 2% as well as the best, since the fit's errors of a few meV can exceed the bands' own dispersion along it.", "The undoped crystal's own electrons and holes change the coefficient by 10 μV/K or more up to 10¹⁸ per cm³ at 600 K and up to 10¹⁹ at 900 K, and the second set's often at heavier doping and lower temperature too. Those values hang on the gap, and on giving electrons and holes the same relaxation time.", "The values without an axis are for grains of all orientations side by side. In so low a symmetry the axes are the conductivity's principal ones, which are found anew at each doping and temperature. It can conduct under 5% as well along the third as it does at best, so the coefficient there is of little use, and a few carriers of the other sign can set it.", "The remaining notes are on the crystal's structure and ground state.", "In r²SCAN, a gap as narrow as this crystal's is often half the real one, or less."]}, "run_times": {"this_property": ["r²SCAN+SOC single point with band energies, 9 runs (28 atoms, 50 k-points): from 76 s (bands at 5 k-points) to 3.0 min (bands at 66 k-points) on 16 vCPUs (AMD EPYC), summing to 23 min.", "Gaussian-process model of a hybrid's correction to the bands, 3 runs: 2 to 3 s each on 4 vCPUs (AMD EPYC), summing to 8 s.", "HSE06+SOC single point with band energies, 5 runs (28 atoms, 9 k-points, bands at 6 k-points, light settings): 2.8 to 3.5 min each on 32 vCPUs, summing to 16 min.", "r²SCAN+SOC single point with band energies, 4 runs (28 atoms, 50 k-points, bands at 53 k-points): 3.0 to 5.4 min each on 16 vCPUs (Intel Xeon), summing to 16 min.", "BoltzTraP2, band interpolation and Boltzmann transport, 3 runs (28 atoms, 8 bands): from 15 s (656 irreducible k-points) to 17 s (479 irreducible k-points) on 4 vCPUs (Intel Xeon), summing to 48 s.", "Together these used 19 vCPU-hours."]}}